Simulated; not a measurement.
{"property": "local vibrational modes of a defect", "host": "orthorhombic Si₂N₂O", "formula": "Si2N2O", "defect": "Al on a site of Si paired with an interstitial H", "symbol": "Al_Si–H_i", "charge": "0", "space_group_of_the_host": "Cmc2_1", "series": ["Local modes of an interstitial H paired with another defect, in orthorhombic Si₂N₂O", "Local modes of Al_Si–H_i in orthorhombic Si₂N₂O, by charge", "Local modes of Al_Si–H_i(0) across hosts"], "method": "Every value is calculated by DFT, and not measured, in the plane-wave PAW program VASP 6.6.1, and is in the meta-GGA r²SCAN unless it's under another method's name. The cell has 80 sites, on the lattice of r²SCAN in our DFT code, with one mean-value k-point, a cutoff of 500 eV and the PAW files Al, H_GW, N_GW_new, O_GW_new and Si. Each run began with a rough one in PBEsol. The form and spin that it starts from were the lowest at this charge in HSE06, in a search of many sites, shapes and spins in our DFT code, on an earlier build, in which this charge is stable for some Fermi levels. That leaves out states whose carrier spreads into the host's bands. Such a search misses a lower form in about 4% of cases. r²SCAN relaxed that start, and moved the light atom (H#1) by ±0.02 Å along three axes. The other force constants began as the perfect supercell's in r²SCAN, with guessed springs for new bonds. Those that a local mode needs were then calculated, by further moves along it, until at least 95% of it lay along calculated moves. That analysis is by our own code. To compare methods, the screened hybrid HSE06 and the GGAs PBEsol and RPBE were each set to relax the defect in that cell, and to move it there along the highest of those modes, up to three (only the highest of a degenerate set), allowing for a small change in their shape. All keep that one lattice. Each method's own would change its values. A stretch's anharmonic levels solve Schrödinger's equation on r²SCAN's curve along that mode alone. That leaves out its coupling to bends, rotation and the neighbours' own motion, which matters most for H between two atoms or in a strong hydrogen bond. There is no dispersion term, spin–orbit coupling, temperature or zero-point expansion of the lattice.", "lab_check": "For modes of H, r²SCAN passed a check against 43 measured lines, mostly stretches, in Si, Ge, III–V and II–VI compounds and oxides. Taking the anharmonic fundamental where one is given, it was 3.3% off on average and 12% at worst, and its changes between defects in one host were 15% off, with the right sign in all 61 that were over 3%. Ten of those stretches have only a harmonic value, which was 5% too high on average. With the same anharmonic shifts, HSE06 was about 4% off (mostly too high), PBEsol 6% (mostly too low) and RPBE 3%. Over both H and heavier atoms, 45 isotope shifts were 4.6% off. Most of the measured lines were read in abstracts, reviews and tables, and no mode in a gap of the host's bands was among them.", "known_error": "In 95 defects in oxides, nitrides and other crystals with wide gaps, a cell of about twice this size changed local modes by 0.5% on average and 2.6% at most, but for one that relaxed otherwise. A 2×2×2 k-mesh changed those of about 120 defects by 0.2% on average and 3% at most. Harder PAW files at 950 eV changed 115 defects' modes by 0.5% on average and 7% at most. Moving every atom changed three defects' by at most 0.2%. A mode near a band's edge can count as local in one cell and not in another, and one can be missed if it's weakly localised, above all in a gap, or if it lies mostly on a displaced neighbour. Under 1,000 cm⁻¹ HSE06's values, which come from its forces, are now and then rough. ", "definitions": "A local mode here lies outside the perfect crystal's phonon bands (over 1% above their top, or in a gap and 2.5% clear of them), and has at least 30% of its kinetic energy on the light atoms and their neighbours. The defect's other atoms may have modes of their own, which are given apart, and only where they were calculated and lie over 2% above the bands. The point group is that of the atoms within about 3 Å of the defect, to 0.05 Å. Modes that it makes degenerate are given as one, at their mean, since the cell's shape and its k-points can split them, and can lower the point group too. Wavenumbers are harmonic unless they're called anharmonic, and are for each element's commonest isotope. Whether a mode shows in infrared absorption or Raman scattering isn't calculated. A light atom's force constants and own wavenumbers are with every other atom held, along its three principal axes, and aren't lines of a spectrum. Its quartiles are those of the wavenumbers among which its kinetic energy along that axis is shared once all atoms move. Inside the host's bands these are rough, since they rest mostly on the perfect crystal's force constants, and are no sharp lines. A small v is a vacancy.", "structure_in_r²SCAN": {"shape": "One Al lies on a 4-fold site of Si, with 1 O at 1.70 Å and 3 N at 1.80 to 1.97 Å. One H lies between the sites, with 1 N at 1.03 Å. Those two atoms are 2.34 Å apart.", "point_group": "C1", "atoms_Å": {"H#1": "0.000 0.000 0.000", "N#2": "-0.907 0.392 0.296", "Al#3": "-0.675 2.188 -0.469", "O#4": "0.860 0.058 2.275", "Si#5": "-2.056 -0.752 -0.467", "Si#6": "-0.711 0.385 2.071"}, "largest_force_left_eV/Å": 0.003}, "electrons_in_r²SCAN": {"net_spin_μB": 0, "least_gap_within_one_spin_at_the_k_point_eV": 6.04, "energies_of_other_net_spins_above_it_unrelaxed_eV": {"2 μB": 6.04}}, "top_of_the_host's_phonon_bands_in_r²SCAN": "1209 cm⁻¹, from the force constants of a perfect cell of 160 sites. Those lack the long-range field of the longest longitudinal optical waves, which may lie higher, or in a gap. Without that field a gap among the optical bands can also close, and a mode in it then isn't listed.", "local_modes": [{"r²SCAN_wavenumber_cm⁻¹": 3302, "degeneracy": 1, "lies": "173% above the host's phonon bands", "motion": "It mainly stretches N#2–H#1.", "shares_of_its_kinetic_energy": {"H#1": 0.94, "N#2": 0.06}, "moves_for_a_longest_of_1": {"H#1": "0.88 -0.38 -0.29", "N#2": "-0.06 0.03 0.02"}, "changes_of_bonds_with_those_moves": {"H#1–N#2": 1.07}, "isotopes_in_r²SCAN": [{"change": "D in place of H at H#1", "wavenumber_cm⁻¹": 2409, "shift_cm⁻¹": -892.8, "ratio_of_H's_to_D's": 1.371}, {"change": "¹⁵N in place of ¹⁴N at N#2", "wavenumber_cm⁻¹": 3295, "shift_cm⁻¹": -6.9}], "anharmonic_in_r²SCAN": {"fundamental_cm⁻¹": 3157, "change_from_the_harmonic_%": -4.4, "first_overtone_cm⁻¹": 6168, "fundamental_with_D_cm⁻¹": 2332, "ratio_of_H's_to_D's": 1.354, "change_in_N#2–H#1_in_Å_and_energy_in_eV": ["-0.265 2.523", "-0.133 0.447", "0.000 0.000", "0.133 0.252", "0.265 0.785", "0.398 1.392"]}, "by_method_cm⁻¹": {"r²SCAN": 3302, "HSE06": 3356, "PBEsol": 3194, "RPBE": 3265}, "methods'_range_as_%_of_their_mean": 4.9}, {"r²SCAN_wavenumber_cm⁻¹": 813, "degeneracy": 1, "lies": "in the gap between the host's phonon bands, from 768 to 890 cm⁻¹, but so near them that the longest longitudinal optical waves, which the cell lacks, may reach it", "motion": "It's mostly a motion of other atoms, with under a tenth of its kinetic energy on H#1.", "shares_of_its_kinetic_energy": {"N#2": 0.58, "Si#5": 0.12, "Si#6": 0.11, "H#1": 0.07}, "moves_for_a_longest_of_1": {"H#1": "-0.47 -0.43 -0.77", "N#2": "-0.36 -0.28 -0.61", "O#4": "-0.06 -0.01 0.02", "Si#5": "0.19 0.12 0.11", "Si#6": "0.04 0.05 0.23"}, "isotopes_in_r²SCAN": [{"change": "D in place of H at H#1", "no_value": "It then mixes with other modes, or no longer counts as local."}, {"change": "¹⁵N in place of ¹⁴N at N#2", "wavenumber_cm⁻¹": 797, "shift_cm⁻¹": -15.9}], "by_method_cm⁻¹": {"r²SCAN": 813, "HSE06": 824, "PBEsol": 797, "RPBE": 791}, "methods'_range_as_%_of_their_mean": 4.1}], "light_atoms_in_r²SCAN": [{"atom": "H#1", "neighbours_Å": {"N#2": 1.032}, "nearest_N_O_or_F_that_it_faces": "O#4, at 2.43 Å from it and 2.67 Å from N#2, with an angle of 92° at the H", "principal_axes": [{"axis": "-0.88 0.37 0.29", "force_constant_eV/Å²": 37.9, "own_wavenumber_cm⁻¹": 3199, "quartiles_cm⁻¹": [3300, 3300, 3300]}, {"axis": "0.43 0.37 0.83", "force_constant_eV/Å²": 4.75, "own_wavenumber_cm⁻¹": 1132, "quartiles_cm⁻¹": [1150, 1200, 1200]}, {"axis": "-0.20 -0.85 0.49", "force_constant_eV/Å²": 3.41, "own_wavenumber_cm⁻¹": 959, "quartiles_cm⁻¹": [970, 1000, 1020]}], "harmonic_zero_point_energy_saved_by_D_meV": 93}], "bonds_by_method_Å": {"H#1–N#2": {"r²SCAN": 1.032, "HSE06": 1.029, "PBEsol": 1.044, "RPBE": 1.036}, "H#1···O#4": {"r²SCAN": 2.432, "HSE06": 2.417, "PBEsol": 2.454, "RPBE": 2.479}}, "host_crystal": {"primitive_cell_Å": ["0.0000 0.0000 4.8559", "4.4423 2.7505 0.0000", "-4.4423 2.7505 0.0000"], "supercell_matrices": {"80 sites": [[0, 2, 0], [1, -1, -2], [-2, 1, 0]]}}, "run_times": ["r²SCAN relaxation, force constants and local modes, in VASP, in the small cell (81 atoms): 2,493 s on 16 vCPUs (Intel Xeon).", "HSE06 relaxation and displacements, in VASP, in the small cell (81 atoms): 1,112 s on 32 vCPUs (AMD EPYC).", "PBEsol relaxation and displacements, in VASP, in the small cell (81 atoms): 259 s on 16 vCPUs (AMD EPYC).", "RPBE relaxation and displacements, in VASP, in the small cell (81 atoms): 345 s on 16 vCPUs (AMD EPYC).", "r²SCAN single point at another spin, in VASP, in the small cell (81 atoms): 144 s on 16 vCPUs (AMD EPYC)."]}